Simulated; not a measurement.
{"material": "amorphous Mg₅₀Si₅₀ oxynitride with 7% N", "family": "silicate, aluminate and oxynitride glasses", "design": {"Al": 0, "Mg": 50, "Sr": 0, "La": 0, "Y": 0, "Sc": 0, "Ta": 0, "Ti": 0, "nitrogen": 7}, "nominal_atomic_percent": {"Mg": 20.41, "Si": 20.41, "O": 55.03, "N": 4.14}, "method": "One small cell of this glass, which a learned potential quenched from the melt. r²SCAN in the DFT code relaxed the atoms without spin, in a cell whose volume the potential had set, and HSE06 was run on the result. A gap lies between a cell's highest filled and lowest empty levels at Γ, so tail and defect states count. The formation energy is from the elements' crystals and O₂ and N₂ molecules, with no correction. The quench is many orders of magnitude faster than any real melt's, and the glass has no hydrogen or pores, so a deposited film may be denser or lighter. This composition may crystallise, unmix or lose nitrogen when it is really melted.", "check_against_measurements": "None of these values has been checked against measurements.", "atoms_in_the_cell": {"Mg": 17, "N": 4, "O": 45, "Si": 17}, "shows_crystalline_order": false, "formation_energy_ev_per_atom": -2.76, "r2scan_gap_ev": 4.017, "hse06_gap_ev": 4.936, "relaxation": {"converged": true, "steps": 5, "energy_change_ev": -0.07, "largest_force_left_ev_per_angstrom": 0.044}, "structure_from_the_learned_potential": {"cubic_cell_side_angstrom": 10.101, "positions_angstrom": {"Mg": [[4.831, 1.728, 3.042], [8.072, 0.219, 6.914], [1.934, 6.61, 3.661], [6.868, 1.499, 0.467], [9.329, 6.148, 1.891], [2.241, 0.731, 1.85], [2.518, 2.969, 5.838], [8.611, 4.371, 9.439], [7.055, 8.942, 1.239], [7.206, 8.11, 4.266], [4.772, 4.678, 9.849], [6.474, 6.705, 7.791], [0.259, 5.547, 6.414], [4.559, 5.493, 3.082], [7.875, 0.884, 3.62], [7.384, 3.566, 2.938], [3.113, 2.202, 9.16]], "N": [[4.777, 2.104, 5.149], [3.759, 4.541, 5.986], [9.344, 1.921, 6.748], [6.116, 4.544, 4.315]], "O": [[1.007, 7.054, 5.379], [7.789, 7.183, 1.056], [6.949, 5.483, 9.317], [5.704, 10.034, 0.155], [2.014, 9.272, 6.616], [3.921, 8.894, 8.526], [0.276, 5.489, 0.233], [4.908, 2.874, 8.989], [1.594, 2.514, 2.046], [0.765, 9.438, 4.268], [9.366, 6.432, 7.844], [1.998, 5.482, 7.962], [6.684, 1.82, 2.388], [0.537, 9.824, 1.533], [4.63, 5.842, 8.311], [7.555, 8.478, 8.029], [9.955, 8.665, 9.271], [6.251, 3.716, 6.866], [9.578, 8.853, 6.612], [6.217, 1.169, 7.351], [0.253, 3.668, 8.637], [2.558, 4.076, 0.047], [8.173, 6.264, 3.712], [1.996, 2.141, 7.56], [7.492, 2.701, 9.108], [6.912, 0.113, 5.183], [5.928, 8.639, 2.853], [0.506, 7.429, 2.582], [7.973, 4.623, 1.382], [8.313, 0.195, 0.526], [3.53, 7.222, 6.523], [2.559, 5.04, 2.681], [0.281, 1.153, 9.282], [3.911, 8.392, 1.042], [3.726, 0.037, 2.961], [5.458, 5.654, 1.337], [3.104, 0.618, 0.093], [8.559, 4.594, 5.766], [8.712, 2.575, 4.111], [4.163, 3.181, 1.898], [8.56, 9.193, 3.127], [0.767, 3.773, 5.478], [3.717, 7.358, 3.441], [4.554, 9.61, 6.096], [6.844, 6.757, 5.827]], "Si": [[1.28, 4.811, 9.314], [9.802, 10.017, 0.059], [0.843, 8.627, 5.705], [4.315, 8.632, 2.641], [9.098, 7.988, 8.029], [6.246, 2.663, 8.091], [3.517, 8.757, 6.972], [6.968, 5.833, 0.813], [2.62, 3.695, 1.815], [9.367, 3.102, 5.501], [5.21, 3.747, 5.559], [5.539, 0.762, 5.861], [7.417, 5.513, 4.939], [0.032, 8.923, 2.875], [4.198, 9.535, 10.003], [3.519, 5.722, 7.167], [0.405, 2.12, 7.949]]}}, "structure_relaxed_by_dft": {"cubic_cell_side_angstrom": 10.101, "positions_angstrom": {"Mg": [[4.831, 1.719, 3.039], [8.045, 0.216, 6.931], [1.941, 6.624, 3.624], [6.848, 1.474, 0.462], [9.31, 6.144, 1.892], [2.219, 0.736, 1.848], [2.53, 2.961, 5.861], [8.63, 4.343, 9.472], [7.048, 8.925, 1.236], [7.192, 8.106, 4.262], [4.719, 4.682, 9.873], [6.505, 6.704, 7.803], [0.268, 5.55, 6.403], [4.576, 5.517, 3.076], [7.871, 0.886, 3.629], [7.384, 3.549, 2.932], [3.123, 2.196, 9.166]], "N": [[4.773, 2.117, 5.147], [3.768, 4.544, 6.011], [9.336, 1.91, 6.759], [6.122, 4.546, 4.308]], "O": [[1.009, 7.058, 5.35], [7.784, 7.173, 1.048], [6.991, 5.477, 9.298], [5.697, 10.01, 0.149], [2.021, 9.287, 6.578], [3.906, 8.916, 8.518], [0.28, 5.475, 0.246], [4.911, 2.885, 9.01], [1.585, 2.524, 2.071], [0.773, 9.446, 4.236], [9.373, 6.452, 7.804], [2.006, 5.461, 7.967], [6.681, 1.798, 2.384], [0.528, 9.82, 1.528], [4.638, 5.863, 8.342], [7.577, 8.495, 8.028], [9.962, 8.67, 9.247], [6.251, 3.735, 6.877], [9.58, 8.865, 6.578], [6.202, 1.19, 7.362], [0.251, 3.668, 8.643], [2.562, 4.067, 0.053], [8.172, 6.263, 3.714], [2.001, 2.133, 7.576], [7.481, 2.695, 9.124], [6.91, 0.124, 5.199], [5.918, 8.644, 2.847], [0.489, 7.424, 2.572], [7.98, 4.615, 1.377], [8.306, 0.179, 0.509], [3.528, 7.218, 6.525], [2.57, 5.036, 2.688], [0.285, 1.149, 9.284], [3.911, 8.371, 1.042], [3.713, 0.041, 2.938], [5.469, 5.65, 1.324], [3.115, 0.623, 0.118], [8.563, 4.597, 5.769], [8.711, 2.569, 4.129], [4.163, 3.177, 1.894], [8.546, 9.2, 3.117], [0.77, 3.764, 5.495], [3.725, 7.37, 3.459], [4.558, 9.616, 6.088], [6.857, 6.757, 5.844]], "Si": [[1.287, 4.811, 9.324], [9.797, 10.009, 0.051], [0.846, 8.63, 5.676], [4.307, 8.634, 2.642], [9.113, 7.999, 8.001], [6.238, 2.686, 8.101], [3.509, 8.762, 6.965], [6.975, 5.816, 0.787], [2.629, 3.683, 1.824], [9.366, 3.102, 5.513], [5.22, 3.763, 5.561], [5.535, 0.78, 5.87], [7.415, 5.522, 4.943], [0.013, 8.915, 2.865], [4.183, 9.52, 10.012], [3.536, 5.726, 7.189], [0.408, 2.12, 7.954]]}}, "run_times": ["a learned potential's quench at 7 K/ps in LAMMPS, 4 melts to a run, 4 runs (397 to 401 atoms): 4,661 to 5,885 s each on 4 vCPUs (AMD EPYC).", "a learned potential's quench of 6 small cells in LAMMPS (83 atoms): 233 s on 4 vCPUs (AMD EPYC).", "r²SCAN relaxation, 6 runs (79 to 83 atoms): 23 to 38 s each on 16 vCPUs (AMD EPYC).", "r²SCAN single point, 6 runs (79 to 83 atoms): 5 to 12 s each on 16 vCPUs (AMD EPYC, Intel Xeon).", "HSE06 single point, 6 runs (79 to 83 atoms): 13 to 26 s each on 16 vCPUs (AMD EPYC, Intel Xeon)."]}